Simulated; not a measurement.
{"material": "I4/mmm Tb₂O₂Te(101) on R-3m Al₄C₃(0001)", "family": "junctions of semiconductors and insulators", "design": {"substrate": "Al4C3", "film": "Tb2O2Te", "fit": 1}, "method": "One abrupt interface between two stoichiometric slabs in vacuum, at 0 K, with the film strained to the substrate. Indices are on the axes of each space group's standard setting. Each crystal was relaxed beforehand in r²SCAN+rVV10 in VASP. The learned potential PET-MAD ranked its faces and endings, and with D3 chose the arrangement, and but for magnetic metals and some other magnets set the film's thinning and inner displacements and each slab's far face, which DFT holds as they are. r²SCAN+rVV10 in our DFT code (PAW, 480 eV, dipole correction) relaxed up to 6 Å on each side of the interface, and the same atoms of each slab alone, for up to three pairs of endings. The values are those of the pair with the highest work of separation less the cost of its two cuts, which is the potential's less what the bare slabs gain in DFT. Band edges are those of the unstrained bulk crystals in HSE06, plus any spin–orbit shift from r²SCAN in VASP, lined up by the atoms' potentials in each slab's middle, and followed to the interface along any field there.", "check_against_measurements": {"summary": "The valence offsets were compared with published measurements on 103 pairs, whatever face was measured, and the conduction offsets on 40, many of them derived from measured gaps. They were 0.91 and 0.93 eV off (root mean square). Half of the valence offsets were within 0.38 eV, but 19 missed by over 1 eV, and the worst by 3.9 eV. Sorted afterwards, those with a face that is said to be made neutral by a partly filled plane, or with a warning of a field, did no better than predicting no change, and those with a gap of over 6 eV were about 1.2 eV off. The work and the dipole are unchecked. About a fifth of the library was added after this comparison: most of its magnets, ordered alloys and semimetals, every crystal of over 24 atoms, and those with Pr, Nd or a noble gas.", "properties": {"valence offset": {"bar": "missed, with a mean error in a change of 0.92 eV, against a bar of 0.35 and 1.76 for predicting no change", "least_change_taken_as_resolved": "0.95 eV"}, "conduction offset": {"bar": "missed, with a mean error in a change of 0.70 eV, against a bar of 0.35 and 1.42 for predicting no change", "least_change_taken_as_resolved": "0.95 eV"}}}, "known_limit": "Where our DFT code holds a lanthanide's 4f shell in the core, it uses pslibrary's PAW files with an added f projector. That projector was set by agreement with VASP, so a repeat in VASP isn't wholly independent. Our DFT code often warns that a k-mesh, which is shifted off Γ, lacks the crystal's symmetry. For 107 bulk crystals with that warning, the HSE06 gaps were within 0.1 eV of VASP's. Its effect on the slabs is untested.", "warnings": ["The 4f electrons of Tb are held in the core, as for a trivalent atom, by pslibrary's PAW files with an added f projector that was set by agreement with VASP.", "Nothing tests how far the two crystals would react in time, or whether this interface could be grown. Other faces, endings or oxygen contents can give very different values."], "substrate": {"formula": "Al4C3", "space_group": "R-3m", "lattice_lengths_A": [3.33, 3.33, 24.898], "face": "(0001)", "cells_in_the_ending": 1, "outer_planes_before_relaxing": "Al, C at 0.3 Å, Al at 2.2 Å", "on_the_relaxed_bare_face": "each element's outermost atom lies at a depth of 0.0 Å for Al and 0.2 Å for C", "hse06_gap_eV": 2.14, "r2scan_rvv10_gap_without_spin_orbit_coupling_eV": 1.67, "spin_orbit_coupling_included": false, "bare_ionisation_energy_eV": 4.65, "bare_electron_affinity_eV": 2.51}, "film": {"formula": "Tb2O2Te", "space_group": "I4/mmm", "lattice_lengths_A": [3.917, 3.917, 12.436], "face": "(101)", "cells_in_the_ending": 1, "outer_planes_before_relaxing": "Tb, O at 0.3 Å, Te at 1.3 Å, O at 2.2 Å", "on_the_relaxed_bare_face": "each element's outermost atom lies at a depth of 0.0 Å for Tb, 0.0 Å for O and 1.0 Å for Te", "note": "The lattice lengths are the unstrained crystal's, and the bare levels the strained film's.", "hse06_gap_eV": 1.76, "r2scan_rvv10_gap_without_spin_orbit_coupling_eV": 1.54, "spin_orbit_coupling_included": true, "bare_ionisation_energy_eV": 3.28, "bare_electron_affinity_eV": 1.52}, "fit": "3 cells of Tb₂O₂Te(101) on 8 of Al₄C₃(0001), with [13-1] along [41-50], in 76.8 Å² and 258 atoms; the film is strained by +2.2% and −1.8% in the plane and +0.3% along its normal", "values": {"valence_offset_eV": 0.42, "conduction_offset_eV": 0.04, "work_of_separation_J_per_m2": 0.91, "shortest_distance_across_A": 1.94, "interface_dipole_eV": -0.95, "alignment": "between types I and II, as the two conduction edges are nearly level"}, "standard_errors": {}, "definitions": {"valence_offset_eV": "The film's valence edge less the substrate's.", "conduction_offset_eV": "The film's conduction edge less the substrate's.", "work_of_separation_J_per_m2": "The energy to part the interface into two relaxed slabs, with the film still strained.", "shortest_distance_across_A": "The shortest distance between an atom of the substrate and one of the film.", "interface_dipole_eV": "How far joining raises the film's levels against the substrate's, from where a common vacuum level puts them."}, "search": ["the learned potential PET-MAD, with D3's dispersion, relaxed 32 placings, and has a work of separation of 0.95 J/m² for this one", "Al₄C₃ ends, before relaxing and in one cell of its face, in Al, C at 0.3 Å, Al at 2.2 Å", "Tb₂O₂Te ends, before relaxing and in one cell of its face, in Tb, O at 0.3 Å, Te at 1.3 Å, O at 2.2 Å", "the potential has no spin, and was given Y in place of Tb"], "other_endings": [], "bonding": "shortest distance across 1.94 Å (O–Al, the film's atom first); contacts within 1.17 times their covalent radii and 0.7 Å of both atoms' shortest: O–Al 3.9 per nm² at 1.94–1.96 Å, Tb–C 7.8 per nm² at 2.52–3.11 Å, Tb–Al 3.9 per nm² at 2.72–2.99 Å", "structure": {"cell_A": [[-1.665, 8.653, 0.0], [-8.326, -2.884, 0.0], [0.0, 0.0, 60.48]], "symbols": "Al C Al C Al C Al Al C Al C Al C Al Al C Al C Al C Al Al C Al C Al C Al Al C Al C Al C Al Al C Al C Al C Al Al C Al C Al C Al Al C Al C Al C Al Al C Al C Al C Al Al C Al C Al C Al Al C Al C Al C Al Al C Al C Al C Al Al C Al C Al C Al Al C Al C Al C Al Al C Al C Al C Al Al C Al C Al C Al Al C Al C Al C Al Al C Al C Al C Al Al C Al C Al C Al Al C Al C Al C Al Al C Al C Al C Al Al C Al C Al C Al Al C Al C Al C Al Al C Al C Al C Al Tb O Te O Tb Tb O Te O Tb Tb O Te O Tb Tb O Te O Tb Tb O Te O Tb Tb O Te O Tb Tb O Te O Tb Tb O Te O Tb Tb O Te O Tb Tb O Te O Tb Tb O Te O Tb Tb O Te O Tb Tb O Te O Tb Tb O Te O Tb Tb O Te O Tb Tb O Te O Tb Tb O Te O Tb Tb O Te O Tb", "substrate_atoms": 168, "positions_from_the_learned_potential_A": [[-6.66, 1.92, 7.36], [-6.66, -0.01, 7.6], [-6.66, -0.0, 9.54], [-6.66, 1.92, 10.55], [-4.99, 0.96, 11.53], [-5.0, 0.96, 13.44], [-6.66, 1.92, 13.78], [-5.0, 0.96, 15.59], [-6.66, 1.92, 15.93], [-6.66, 1.92, 17.84], [-5.0, 0.96, 18.83], [-5.0, 2.88, 19.83], [-5.0, 2.88, 21.74], [-5.0, 0.96, 22.07], [-3.33, 0.0, 23.89], [-5.0, 0.96, 24.23], [-5.04, 0.94, 26.12], [-6.67, 0.0, 27.09], [-6.74, 1.92, 28.11], [-6.69, 2.01, 30.03], [-8.29, 3.0, 30.46], [-8.33, 4.8, 7.36], [-8.33, 2.88, 7.6], [-8.32, 2.88, 9.54], [-8.33, 4.8, 10.55], [-6.66, 3.84, 11.53], [-6.66, 3.85, 13.44], [-8.33, 4.81, 13.78], [-6.66, 3.85, 15.59], [-8.33, 4.81, 15.93], [-8.33, 4.81, 17.84], [-6.66, 3.85, 18.83], [-6.66, 5.77, 19.83], [-6.66, 5.77, 21.74], [-6.66, 3.85, 22.07], [-5.0, 2.88, 23.89], [-6.66, 3.85, 24.23], [-6.65, 3.86, 26.15], [-8.32, 2.94, 27.11], [-8.26, 4.84, 28.19], [-8.33, 4.95, 30.15], [-0.17, -0.06, 30.1], [-3.33, 1.92, 7.36], [-3.33, -0.01, 7.6], [-3.33, -0.0, 9.54], [-3.33, 1.92, 10.55], [-1.66, 0.96, 11.53], [-1.67, 0.96, 13.44], [-3.33, 1.92, 13.78], [-1.67, 0.96, 15.59], [-3.33, 1.92, 15.93], [-3.33, 1.92, 17.84], [-1.67, 0.96, 18.83], [-1.67, 2.88, 19.83], [-1.67, 2.88, 21.74], [-1.67, 0.96, 22.07], [-0.0, 0.0, 23.89], [-1.67, 0.96, 24.23], [-1.64, 0.96, 26.15], [-3.36, -0.02, 27.09], [-3.42, 1.82, 28.01], [-3.25, 1.92, 29.94], [-4.96, 2.8, 30.04], [-5.0, 4.8, 7.36], [-5.0, 2.88, 7.6], [-4.99, 2.88, 9.54], [-5.0, 4.8, 10.55], [-3.33, 3.84, 11.53], [-3.33, 3.85, 13.44], [-5.0, 4.81, 13.78], [-3.33, 3.85, 15.59], [-5.0, 4.81, 15.93], [-5.0, 4.81, 17.84], [-3.33, 3.85, 18.83], [-3.33, 5.77, 19.83], [-3.33, 5.77, 21.74], [-3.33, 3.85, 22.07], [-1.67, 2.88, 23.89], [-3.33, 3.85, 24.23], [-3.33, 3.87, 26.16], [-5.01, 2.89, 27.15], [-4.96, 4.87, 28.17], [-4.96, 4.77, 30.12], [-6.53, 5.94, 30.45], [-5.0, -0.97, 7.36], [-6.66, 5.76, 7.6], [-6.66, 5.76, 9.54], [-5.0, -0.96, 10.55], [-4.99, 6.73, 11.53], [-5.0, 6.73, 13.44], [-5.0, -0.96, 13.78], [-5.0, 6.73, 15.59], [-5.0, -0.96, 15.93], [-5.0, -0.96, 17.84], [-5.0, 6.73, 18.83], [-3.33, -0.0, 19.83], [-3.33, -0.0, 21.74], [-5.0, 6.73, 22.07], [-3.33, 5.77, 23.89], [-5.0, 6.73, 24.23], [-5.03, 6.74, 26.13], [-6.65, 5.78, 27.16], [-5.07, -0.91, 28.18], [-5.11, -0.82, 30.11], [-6.83, 0.17, 30.59], [-8.33, -0.97, 7.36], [-1.67, 8.65, 7.6], [-9.99, 5.76, 9.54], [-8.33, -0.96, 10.55], [-6.66, -1.93, 11.53], [-6.66, -1.92, 13.44], [-8.33, -0.96, 13.78], [-6.66, -1.92, 15.59], [-8.33, -0.96, 15.93], [-8.33, -0.96, 17.84], [-6.66, -1.92, 18.83], [-6.66, -0.0, 19.83], [-6.66, -0.0, 21.74], [-6.66, -1.92, 22.07], [-6.66, 5.77, 23.89], [-6.66, -1.92, 24.23], [-6.62, -1.95, 26.12], [-9.97, 5.75, 27.14], [-8.13, -1.05, 28.07], [-8.38, -0.99, 30.0], [-1.63, 2.89, 29.48], [-1.67, 4.8, 7.36], [-1.67, 2.88, 7.6], [-1.66, 2.88, 9.54], [-1.67, 4.8, 10.55], [-8.32, 0.96, 11.53], [-8.33, 0.96, 13.44], [-1.67, 4.81, 13.78], [-8.33, 0.96, 15.59], [-1.67, 4.81, 15.93], [-1.67, 4.81, 17.84], [-8.33, 0.96, 18.83], [-8.33, 2.88, 19.83], [-8.33, 2.88, 21.74], [-8.33, 0.96, 22.07], [-6.66, 0.0, 23.89], [-8.33, 0.96, 24.23], [-8.36, 0.95, 26.14], [-1.66, 2.89, 27.22], [-1.64, 5.04, 28.11], [-1.55, 4.77, 30.02], [-3.19, 5.64, 30.64], [-3.33, 7.69, 7.36], [-3.33, 5.76, 7.6], [-3.33, 5.76, 9.54], [-3.33, 7.69, 10.55], [-1.66, 6.73, 11.53], [-1.67, 6.73, 13.44], [-3.33, 7.69, 13.78], [-1.67, 6.73, 15.59], [-3.33, 7.69, 15.93], [-3.33, 7.69, 17.84], [-1.67, 6.73, 18.83], [-0.0, -0.0, 19.83], [-1.67, 8.65, 21.74], [-1.67, 6.73, 22.07], [-8.33, 2.88, 23.89], [-1.67, 6.73, 24.23], [-1.63, 6.79, 26.12], [-3.34, 5.78, 27.11], [-3.42, 7.61, 28.11], [-3.43, 7.55, 30.03], [-3.36, 0.0, 30.32], [-3.71, 7.06, 53.11], [-5.87, 7.16, 53.12], [-5.86, 3.33, 52.12], [-4.07, 6.43, 51.14], [-6.27, 6.46, 50.93], [-3.24, 7.87, 49.63], [-3.8, -0.79, 49.33], [-5.3, 4.28, 48.42], [-3.48, 7.44, 47.49], [-4.02, -1.15, 47.13], [-7.65, 4.04, 45.96], [-3.19, 0.25, 45.6], [-4.7, 5.32, 44.67], [-7.88, 3.68, 43.74], [-3.42, -0.11, 43.39], [-7.05, 5.08, 42.21], [-5.92, 3.21, 41.85], [-4.1, 6.36, 40.93], [-7.28, 4.72, 40.0], [-6.15, 2.85, 39.64], [-6.45, 6.12, 38.46], [-5.32, 4.26, 38.11], [-3.51, 7.41, 37.18], [-6.69, 5.73, 36.26], [-5.56, 3.8, 36.0], [-5.89, 7.1, 34.67], [-4.75, 5.25, 34.49], [-1.28, -0.12, 33.5], [-6.37, 6.18, 32.39], [-5.18, 4.38, 32.56], [-5.37, 0.33, 53.11], [-7.53, 0.43, 53.12], [-9.19, 5.26, 52.12], [-5.74, -0.3, 51.14], [-7.94, -0.27, 50.93], [-4.9, 1.14, 49.63], [-7.13, 1.14, 49.33], [-8.63, 6.2, 48.42], [-5.15, 0.71, 47.49], [-7.35, 0.77, 47.13], [-0.99, 0.19, 45.96], [-6.52, 2.17, 45.6], [-6.36, -1.41, 44.67], [-1.22, -0.17, 43.74], [-6.75, 1.81, 43.39], [-0.39, 1.24, 42.21], [-9.25, 5.14, 41.85], [-5.76, -0.37, 40.93], [-0.62, 0.87, 40.0], [-9.48, 4.77, 39.64], [-8.11, -0.61, 38.46], [-8.65, 6.18, 38.11], [-5.18, 0.67, 37.22], [-8.32, -0.94, 36.26], [-8.91, 5.77, 35.96], [-7.46, 0.45, 34.69], [-6.39, -1.49, 34.43], [-4.49, 1.6, 33.56], [-7.55, -0.0, 32.41], [-6.86, -2.14, 32.41], [-8.7, 2.25, 53.11], [-2.54, 5.24, 53.12], [-2.53, 1.41, 52.12], [-9.07, 1.62, 51.14], [-2.94, 4.54, 50.93], [-8.23, 3.07, 49.63], [-2.13, 5.94, 49.33], [-1.97, 2.36, 48.42], [-8.48, 2.64, 47.49], [-2.35, 5.58, 47.13], [-4.32, 2.12, 45.96], [-1.52, 6.98, 45.6], [-1.37, 3.4, 44.67], [-4.55, 1.75, 43.74], [-1.75, 6.62, 43.39], [-3.72, 3.16, 42.21], [-2.59, 1.29, 41.85], [-9.09, 1.56, 40.93], [-3.95, 2.8, 40.0], [-2.82, 0.93, 39.64], [-3.12, 4.2, 38.46], [-1.99, 2.33, 38.11], [-8.5, 2.61, 37.22], [-3.32, 3.84, 36.26], [-2.19, 1.96, 35.9], [-2.55, 5.28, 34.69], [-1.36, 3.42, 34.33], [-8.04, 3.42, 33.48], [-3.01, 4.87, 32.41], [-1.56, 3.05, 32.19]], "relaxed_positions_A": [[-6.66, 1.92, 7.36], [-6.66, -0.01, 7.6], [-6.66, -0.0, 9.54], [-6.66, 1.92, 10.55], [-4.99, 0.96, 11.53], [-5.0, 0.96, 13.44], [-6.66, 1.92, 13.78], [-5.0, 0.96, 15.59], [-6.66, 1.92, 15.93], [-6.66, 1.92, 17.84], [-5.0, 0.96, 18.83], [-5.0, 2.88, 19.83], [-5.0, 2.88, 21.74], [-5.0, 0.96, 22.07], [-3.33, 0.0, 23.89], [-5.0, 0.96, 24.23], [-5.04, 0.93, 26.12], [-6.66, -0.01, 27.09], [-6.73, 1.91, 28.13], [-6.7, 1.99, 30.03], [-8.29, 2.99, 30.5], [-8.33, 4.8, 7.36], [-8.33, 2.88, 7.6], [-8.32, 2.88, 9.54], [-8.33, 4.8, 10.55], [-6.66, 3.84, 11.53], [-6.66, 3.85, 13.44], [-8.33, 4.81, 13.78], [-6.66, 3.85, 15.59], [-8.33, 4.81, 15.93], [-8.33, 4.81, 17.84], [-6.66, 3.85, 18.83], [-6.66, 5.77, 19.83], [-6.66, 5.77, 21.74], [-6.66, 3.85, 22.07], [-5.0, 2.88, 23.89], [-6.66, 3.85, 24.23], [-6.65, 3.85, 26.16], [-8.32, 2.93, 27.12], [-8.26, 4.84, 28.22], [-8.33, 4.94, 30.18], [-0.17, -0.07, 30.17], [-3.33, 1.92, 7.36], [-3.33, -0.01, 7.6], [-3.33, -0.0, 9.54], [-3.33, 1.92, 10.55], [-1.66, 0.96, 11.53], [-1.67, 0.96, 13.44], [-3.33, 1.92, 13.78], [-1.67, 0.96, 15.59], [-3.33, 1.92, 15.93], [-3.33, 1.92, 17.84], [-1.67, 0.96, 18.83], [-1.67, 2.88, 19.83], [-1.67, 2.88, 21.74], [-1.67, 0.96, 22.07], [0.0, 0.0, 23.89], [-1.67, 0.96, 24.23], [-1.64, 0.94, 26.16], [-3.36, -0.03, 27.1], [-3.43, 1.81, 28.03], [-3.25, 1.91, 29.95], [-4.97, 2.78, 30.11], [-5.0, 4.8, 7.36], [-5.0, 2.88, 7.6], [-4.99, 2.88, 9.54], [-5.0, 4.8, 10.55], [-3.33, 3.84, 11.53], [-3.33, 3.85, 13.44], [-5.0, 4.81, 13.78], [-3.33, 3.85, 15.59], [-5.0, 4.81, 15.93], [-5.0, 4.81, 17.84], [-3.33, 3.85, 18.83], [-3.33, 5.77, 19.83], [-3.33, 5.77, 21.74], [-3.33, 3.85, 22.07], [-1.67, 2.88, 23.89], [-3.33, 3.85, 24.23], [-3.33, 3.86, 26.16], [-5.01, 2.87, 27.14], [-4.96, 4.86, 28.2], [-4.96, 4.75, 30.15], [-6.53, 5.93, 30.5], [-5.0, -0.97, 7.36], [-6.66, 5.76, 7.6], [-6.66, 5.76, 9.54], [-5.0, -0.96, 10.55], [-4.99, 6.73, 11.53], [-5.0, 6.73, 13.44], [-5.0, -0.96, 13.78], [-5.0, 6.73, 15.59], [-5.0, -0.96, 15.93], [-5.0, -0.96, 17.84], [-5.0, 6.73, 18.83], [-3.33, 0.0, 19.83], [-3.33, 0.0, 21.74], [-5.0, 6.73, 22.07], [-3.33, 5.77, 23.89], [-5.0, 6.73, 24.23], [-5.03, 6.73, 26.14], [-6.64, 5.77, 27.17], [-5.06, -0.92, 28.2], [-5.12, -0.82, 30.13], [-6.85, 0.16, 30.61], [-8.33, -0.97, 7.36], [-1.67, 8.65, 7.6], [-9.99, 5.76, 9.54], [-8.33, -0.96, 10.55], [-6.66, -1.93, 11.53], [-6.66, -1.92, 13.44], [-8.33, -0.96, 13.78], [-6.66, -1.92, 15.59], [-8.33, -0.96, 15.93], [-8.33, -0.96, 17.84], [-6.66, -1.92, 18.83], [-6.66, 0.0, 19.83], [-6.66, 0.0, 21.74], [-6.66, -1.92, 22.07], [-6.66, 5.77, 23.89], [-6.66, -1.92, 24.23], [-6.61, -1.96, 26.13], [-9.96, 5.75, 27.12], [-8.15, -1.06, 28.09], [-8.38, -1.01, 29.99], [-1.64, 2.88, 29.52], [-1.67, 4.8, 7.36], [-1.67, 2.88, 7.6], [-1.66, 2.88, 9.54], [-1.67, 4.8, 10.55], [-8.32, 0.96, 11.53], [-8.33, 0.96, 13.44], [-1.67, 4.81, 13.78], [-8.33, 0.96, 15.59], [-1.67, 4.81, 15.93], [-1.67, 4.81, 17.84], [-8.33, 0.96, 18.83], [-8.33, 2.88, 19.83], [-8.33, 2.88, 21.74], [-8.33, 0.96, 22.07], [-6.66, 0.0, 23.89], [-8.33, 0.96, 24.23], [-8.36, 0.95, 26.15], [-1.66, 2.88, 27.22], [-1.64, 5.04, 28.13], [-1.55, 4.76, 30.03], [-3.19, 5.63, 30.67], [-3.33, 7.69, 7.36], [-3.33, 5.76, 7.6], [-3.33, 5.76, 9.54], [-3.33, 7.69, 10.55], [-1.66, 6.73, 11.53], [-1.67, 6.73, 13.44], [-3.33, 7.69, 13.78], [-1.67, 6.73, 15.59], [-3.33, 7.69, 15.93], [-3.33, 7.69, 17.84], [-1.67, 6.73, 18.83], [0.0, 0.0, 19.83], [-1.67, 8.65, 21.74], [-1.67, 6.73, 22.07], [-8.33, 2.88, 23.89], [-1.67, 6.73, 24.23], [-1.63, 6.79, 26.13], [-3.34, 5.77, 27.11], [-3.42, 7.6, 28.13], [-3.43, 7.53, 30.04], [-3.35, -0.01, 30.37], [-3.69, 7.1, 53.21], [-5.85, 7.21, 53.21], [-5.84, 3.38, 52.22], [-4.06, 6.47, 51.24], [-6.26, 6.51, 51.03], [-3.22, 7.92, 49.73], [-3.78, -0.74, 49.43], [-5.28, 4.32, 48.52], [-3.47, 7.49, 47.58], [-4.0, -1.11, 47.23], [-7.63, 4.08, 46.05], [-3.17, 0.29, 45.7], [-4.68, 5.37, 44.77], [-7.86, 3.72, 43.84], [-3.4, -0.07, 43.48], [-7.03, 5.12, 42.31], [-5.9, 3.26, 41.95], [-4.08, 6.41, 41.02], [-7.26, 4.76, 40.09], [-6.13, 2.9, 39.74], [-6.43, 6.17, 38.56], [-5.3, 4.3, 38.2], [-3.49, 7.46, 37.2], [-6.67, 5.77, 36.34], [-5.55, 3.83, 36.08], [-5.87, 7.14, 34.73], [-4.74, 5.28, 34.56], [-1.27, -0.1, 33.5], [-6.35, 6.19, 32.43], [-5.18, 4.38, 32.63], [-5.36, 0.37, 53.21], [-7.52, 0.48, 53.21], [-9.18, 5.3, 52.22], [-5.72, -0.26, 51.24], [-7.92, -0.22, 51.03], [-4.89, 1.19, 49.73], [-7.11, 1.18, 49.43], [-8.61, 6.25, 48.52], [-5.13, 0.76, 47.58], [-7.33, 0.81, 47.23], [-0.97, 0.24, 46.05], [-6.5, 2.22, 45.7], [-6.34, -1.36, 44.77], [-1.2, -0.12, 43.84], [-6.73, 1.85, 43.48], [-0.37, 1.28, 42.31], [-9.23, 5.18, 41.95], [-5.74, -0.32, 41.02], [-0.6, 0.92, 40.09], [-9.46, 4.82, 39.74], [-8.1, -0.56, 38.56], [-8.63, 6.22, 38.2], [-5.17, 0.7, 37.31], [-8.3, -0.9, 36.33], [-8.9, 5.79, 36.04], [-7.45, 0.49, 34.73], [-6.38, -1.46, 34.49], [-4.51, 1.62, 33.68], [-7.55, 0.03, 32.43], [-6.86, -2.13, 32.47], [-8.69, 2.3, 53.21], [-2.52, 5.28, 53.21], [-2.51, 1.45, 52.22], [-9.05, 1.66, 51.24], [-2.93, 4.58, 51.03], [-8.22, 3.11, 49.73], [-2.11, 5.99, 49.43], [-1.95, 2.4, 48.52], [-8.46, 2.68, 47.58], [-2.34, 5.62, 47.23], [-4.3, 2.16, 46.05], [-1.51, 7.02, 45.7], [-1.35, 3.44, 44.77], [-4.53, 1.8, 43.84], [-1.74, 6.66, 43.48], [-3.7, 3.2, 42.31], [-2.57, 1.33, 41.95], [-9.07, 1.6, 41.02], [-3.93, 2.84, 40.09], [-2.8, 0.97, 39.74], [-3.1, 4.24, 38.56], [-1.97, 2.38, 38.2], [-8.49, 2.65, 37.3], [-3.3, 3.89, 36.34], [-2.18, 1.99, 35.98], [-2.54, 5.31, 34.73], [-1.36, 3.43, 34.39], [-8.05, 3.47, 33.58], [-3.01, 4.88, 32.45], [-1.57, 3.03, 32.24]], "largest_force_eV_per_A": 0.075}, "run_times": ["structure search with the learned potential PET-MAD and D3 (258 atoms): 523 s on 16 vCPUs (AMD EPYC).", "r²SCAN+rVV10 potentials and edges of a bulk crystal in our DFT code, 2 runs (5 to 7 atoms): 5 to 7 s each on 16 vCPUs (AMD EPYC).", "HSE06 band edges of a bulk crystal in our DFT code (7 atoms): 17 s on 16 vCPUs (AMD EPYC).", "HSE06 band edges of a bulk crystal in our DFT code (5 atoms): 41 s on 16 vCPUs (AMD EPYC).", "r²SCAN+rVV10 relaxation of a slab in our DFT code, 3 runs (90 to 258 atoms): 99 to 595 s each on 16 vCPUs (AMD EPYC).", "r²SCAN+rVV10 single point of a slab in our DFT code (258 atoms): 367 s on 60 vCPUs (Intel Xeon).", "r²SCAN+rVV10 single point of a slab in our DFT code, 2 runs (90 to 168 atoms): 118 to 153 s each on 16 vCPUs (AMD EPYC, Intel Xeon)."]}